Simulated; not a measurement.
{"formula": "Tl(NO3)2", "space_group": "P1", "property": "elastic stiffness", "method": {"name": "r²SCAN, from the stresses under strains of about 1% with the atoms relaxed, at 0 K", "program": "dft", "known_error": "In our tests of r²SCAN on semiconductors and insulators without moments, the bulk modulus was typically 6% from the measured one (167 crystals), and the shear modulus 4%, mostly too high (57)."}, "notes": ["The constants are the independent ones, in Voigt's notation, with x along a and y in the plane of a and b.", "The first three moduli are a polycrystal's, as Hill's means of Reuss's and Voigt's bounds, and they give the sound speeds and the Debye temperature. The hydrostatic bulk modulus is a single crystal's, in the limit of zero pressure. The minimum conductivity is Cahill's estimate of what vibrations alone would carry in the same solid fully disordered, at high temperature, and isn't the crystal's.", "An elastically stable crystal can still have unstable vibrations.", "The values leave out spin–orbit coupling.", "The remaining notes are on the crystal's structure and ground state.", "The gap in r²SCAN is typically 20 to 30% too narrow, by our tests."], "caution": "The crystal's structure or ground state is in some doubt; see the notes after the results.", "structure": {"cell": {"a": 5.044, "b": 7.698, "c": 7.822, "alpha": 82.26, "beta": 68.27, "gamma": 68.85}, "sites": [["Tl", "1a", 0, 0, 0], ["Tl", "1a", 0.5113, 0.4704, 0.4539], ["N", "1a", 0.4126, 0.6595, 0.8512], ["N", "1a", 0.3638, 0.2555, 0.1022], ["N", "1a", 1.0375, 0.1703, 0.6477], ["N", "1a", 0.8549, 0.8223, 0.3395], ["O", "1a", 0.2129, 0.1447, 0.7421], ["O", "1a", -0.0172, 0.9412, 0.318], ["O", "1a", 0.1863, 0.7429, 0.7988], ["O", "1a", 0.1394, 0.3939, 0.1358], ["O", "1a", 0.4405, 0.7412, 0.9713], ["O", "1a", 0.3791, 0.1022, 0.0553], ["O", "1a", 0.5936, 0.5084, 0.7886], ["O", "1a", 0.609, 0.2635, 0.1153], ["O", "1a", 0.8177, 1.116, 0.7134], ["O", "1a", 0.772, 0.8037, 0.2084], ["O", "1a", 0.8125, 0.7253, 0.4778], ["O", "1a", 1.0985, 0.2496, 0.4979]], "relaxed_in": "r²SCAN", "starting_structure": "a guess, made by putting other elements into another crystal's structure, and relaxing or resizing it with learned potentials"}, "values": {"bulk_modulus_GPa": 10.2, "shear_modulus_GPa": 6.0, "young_modulus_GPa": 15.0, "poisson_ratio": 0.26, "elastically_stable": true, "elastic_constants_GPa": {"C11": 20.8, "C12": 4.2, "C13": 4.7, "C22": 18.5, "C23": 8.8, "C33": 20.2, "C44": 9.6, "C55": 5.0, "C66": 5.1, "C14": -2.6, "C15": -0.6, "C16": 1.8, "C24": 0.4, "C25": 1.3, "C26": -1.2, "C34": -4.2, "C35": -1.6, "C36": 0.7, "C45": 3.0, "C46": -1.1, "C56": -1.0}, "density_g_per_cm3": 4.14, "hydrostatic_bulk_modulus_GPa": 9.9, "bulk_modulus_bounds_GPa": [9.9, 10.5], "shear_modulus_bounds_GPa": [5.2, 6.7], "universal_anisotropy_index": 1.5, "bulk_over_shear_modulus": 1.71, "young_moduli_along_x_y_z_GPa": [18.3, 13.0, 13.7], "linear_compressibilities_along_x_y_z_per_TPa": [38.3, 29.5, 32.5], "longitudinal_sound_speed_km_per_s": 2.09, "transverse_sound_speed_km_per_s": 1.2, "mean_sound_speed_km_per_s": 1.33, "debye_temperature_K": 162, "minimum_lattice_thermal_conductivity_W_per_m_K": 0.42}, "ground_state": {"method": "r²SCAN", "program": "dft", "energy_above_hull_meV_per_atom": 0, "magnetic_order": "none"}, "notes_on_the_results": {"notes": ["The remaining notes are on the crystal's structure and ground state.", "The crystal's relaxation moved far from the starting structure."]}, "run_times": {"this_property": ["r²SCAN relaxation in a fixed cell for the elastic constants, 13 runs (18 atoms, 90 k-points): from 18 s (1 step) to 84 s (11 steps) on 16 vCPUs, summing to 11 min."]}}